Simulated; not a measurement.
{"formula": "SrNiRhAs2", "space_group": "P4/nmm", "property": "orbital make-up of the electronic states", "method": {"name": "r²SCAN, with Löwdin's projections of the states", "program": "our DFT code", "known_error": "In our tests on 61 crystals, our DFT code and VASP agreed within 0.05 eV on a centre and 1 point on a share nine times in ten, but another choice of orbitals often changes a share by 10 to 60% of itself, and typically moves a centre by 0.1 eV, or by 0.3 for an early metal's d and 0.7 for a metal's p."}, "notes": ["Our DFT code projects the states on free atoms' orbitals, made orthogonal by Löwdin's method, and our own script averages over energy, so counts and shares are approximate.", "A shell's centre is the mean energy of the middle 80% of its filled states, over all its element's atoms, and its marks are the means around their 10% and 90% points. Its count includes its share of the bonds, so a formally empty shell has one too.", "Energies are from the Fermi level, and states are counted down to −12 eV, or −17 for As 4s and As 4p. A shell may have gaps between its marks, so its centre is a mean and needn't be a level. Weight in a distant band can pull a mark far out, and the centre too.", "Densities of states are of both spins, and are converged to about 5%, except beside narrow peaks and in dips. Those at the Fermi level are averaged over about 0.1 eV, so beside a steep edge they take in its tail.", "The rest of the states lies in shells that aren't named, such as most elements' outer s, or in no orbital, as between the atoms. Most metals' empty p shells aren't projected on, so their neighbours' counts and shares take in part of that weight.", "The empty d shell of Sr is projected on for the shares, and not for the counts.", "The d shell of Sr is wide enough to take in part of the neighbours' states, so its weight at the Fermi level can be too high."], "values": {"filled_shells": {"Ni 3d": {"electrons_per_atom": 8.9, "centre_eV": -2.12, "lower_mark_eV": -3.9, "upper_mark_eV": -1.0}, "Rh 4d": {"electrons_per_atom": 8.4, "centre_eV": -2.9, "lower_mark_eV": -5.0, "upper_mark_eV": -1.3}, "As 4s": {"electrons_per_atom": 1.7, "centre_eV": -11.7, "lower_mark_eV": -12.8, "upper_mark_eV": -6.5}, "As 4p": {"electrons_per_atom": 3.8, "centre_eV": -4.05, "lower_mark_eV": -6.0, "upper_mark_eV": -1.0}}, "states_at_the_fermi_level_per_eV_per_atom": 0.68, "mean_states_per_eV_per_atom_in_ranges_from_the_fermi_level": {"−1.5 to 0 eV": 0.62, "−0.3 to 0 eV": 0.53, "0 to 0.3 eV": 0.65, "0 to 1.5 eV": 0.47}, "shares_at_the_fermi_level_percent": {"Rh 4d": 31, "As 4p": 29, "Ni 3d": 20, "Sr 4d": 12, "As 4s": 4, "the rest": 5}, "states_at_the_fermi_level_per_eV_per_atom_of_its_element": {"Sr 4d": 0.4, "Ni 3d": 0.67, "Rh 4d": 1.05, "As 4s": 0.06, "As 4p": 0.48}}, "structure": {"origin_choice": 2, "cell": {"a": 4.241, "c": 9.844}, "sites": [["Sr", "2c", 0.25, 0.25, 0.2591], ["Ni", "2c", 0.25, 0.25, 0.6145], ["Rh", "2a", 0.75, 0.25, 0], ["As", "2b", 0.75, 0.25, 0.5], ["As", "2c", 0.25, 0.25, 0.8599]], "relaxed_in": "r²SCAN", "starting_structure": "a guess, made by putting other elements into another crystal's structure, and relaxing or resizing it with learned potentials"}, "ground_state": {"method": "r²SCAN", "program": "our DFT code", "energy_above_hull_meV_per_atom": 6, "magnetic_order": "none"}, "notes_on_the_results": {"notes": ["Within 1.5 eV of the Fermi level the density of states, per eV and atom and averaged over about 0.1 eV, is highest (1.17) at the lower end of that range. Within 1.5 eV of the Fermi level it is lowest (0.30) at the upper end of that range."]}, "run_times": {"this_property": ["Our DFT code, r²SCAN single point with density of states, 2 runs (10 atoms, 324 k-points, 1,792-point k-mesh for the density of states): 22 s each on 16 vCPUs (AMD EPYC).", "Of these, the runs added for the analysis of the shells (methods run: r²SCAN) used 5.9 vCPU-minutes.", "Of these, the runs added for the analysis of the Fermi level (methods run: r²SCAN) used 5.9 vCPU-minutes.", "A calculation may also rest on runs that weren't added for it."]}}